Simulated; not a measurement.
{"formula": "Sr2GeSe2S2", "space_group": "P2_1/m", "property": "dielectric response", "method": {"name": "r²SCAN perturbation theory for the field, and r²SCAN+rVV10 finite displacements for the vibrations, at 0 K", "program": "dft", "known_error": "In our tests against measurements, in r²SCAN, electronic permittivities of main-group and closed-shell compounds were typically 4% too high (65 crystals)."}, "notes": ["The indices and the reflectance, at normal incidence, hold well below the gap and above the vibrations, and the polarisability is by Clausius and Mossotti's relation. A single permittivity is a mean over directions, and the single index and the reflectance follow from the mean electronic permittivity. The principal indices are listed lowest first, and the birefringence is their spread.", "Tensors have x along a and y in the plane of a and b, and a Born tensor is that of the atom at its site's listed position, with a row for each direction of the field. An element's sites are numbered in the structure's order.", "The listed frequencies are harmonic, at Γ and transverse, with each degenerate set given once. Stability away from Γ wasn't calculated.", "The remaining notes are on the crystal's structure and ground state.", "The gap in r²SCAN+rVV10 is typically 20 to 30% too narrow, by our tests."], "caution": "Some of these results are doubtful; see the notes after them.", "values": {"static_permittivity": null, "electronic_permittivity": 5.13, "ionic_permittivity": null, "refractive_index": 2.26, "principal_refractive_indices": [2.246, 2.249, 2.299], "birefringence": 0.053, "reflectance_below_the_gap": 0.15, "electronic_polarisability_Å3_per_formula_unit": 25.3, "static_permittivity_tensor": null, "electronic_permittivity_tensor": [[5.07, 0, -0.07], [0, 5.06, 0], [-0.07, 0, 5.26]], "born_charges_e": [{"site": "Sr1", "mean": 2.39, "tensor": [[2.7, 0, -0.26], [0, 2.45, 0], [-0.01, 0, 2.02]]}, {"site": "Sr2", "mean": 2.76, "tensor": [[2.52, 0, 0.24], [0, 2.55, 0], [-0.03, 0, 3.21]]}, {"site": "Ge", "mean": 2.48, "tensor": [[2.49, 0, -0.14], [0, 2.16, 0], [-0.12, 0, 2.79]]}, {"site": "Se1", "mean": -2.01, "tensor": [[-2.5, 0, 0.63], [0, -1.51, 0], [0.81, 0, -2.03]]}, {"site": "Se2", "mean": -1.89, "tensor": [[-1.62, 0, -0.38], [0, -1.48, 0], [-0.58, 0, -2.56]]}, {"site": "S", "mean": -1.86, "tensor": [[-1.8, 0.01, -0.04], [0.17, -2.08, 0.09], [-0.03, -0.01, -1.71]]}], "infrared_active_frequencies_cm-1": [15, 53, 72, 85, 92, 118, 122, 124, 132, 149, 169, 181, 211, 242, 267, 296, 386, 408], "permittivity_that_each_adds": null, "other_optical_frequencies_cm-1": [47, 64, 65, 78, 80, 84, 85, 102, 107, 116, 119, 130, 139, 175, 197, 231, 234, 269, 294, 388, 406], "highest_polar_longitudinal_frequency_cm-1": 416}, "structure": {"cell": {"a": 6.89, "b": 6.706, "c": 8.326, "beta": 107.73}, "sites": [["Sr", "2e", 0.2238, 0.25, 0.0563], ["Sr", "2e", 0.238, 0.25, 0.558], ["Ge", "2e", 0.7744, 0.25, 0.196], ["Se", "2e", 0.5908, 0.25, 0.3908], ["Se", "2e", 0.5983, 0.25, 0.9079], ["S", "4f", 0.0096, 0.0029, 0.7471]], "relaxed_in": "r²SCAN+rVV10", "starting_structure": "a guess, made by putting other elements into another crystal's structure, and relaxing or resizing it with learned potentials"}, "ground_state": {"method": "r²SCAN+rVV10", "program": "dft", "energy_above_hull_meV_per_atom": 0, "magnetic_order": "none"}, "notes_on_the_results": {"notes": ["The static permittivity is too unsure to count as a result. A polar vibration, at 15 cm⁻¹, is too near zero to tell whether the crystal would distort, since for such a vibration a real frequency under 20 cm⁻¹ can't be told from an imaginary one. As calculated, the static permittivity would be 130 along b, and from 9.98 to 10.9 in the plane of a and c, with a mean of 50.3. The polar vibrations' mean frequency, weighted by what each adds and taken over inverse squares, is only roughly 16 cm⁻¹.", "The lowest optical vibration's kinetic energy is 55% Se and 37% Sr, and the highest one's 78% S and 22% Ge.", "The structure's symmetry forbids piezoelectricity."]}, "run_times": {"this_property": ["r²SCAN+rVV10 finite-difference Γ-point phonons with their ground state (14 atoms, 40 k-points): 2.4 min on 16 vCPUs (Intel Xeon).", "r²SCAN DFPT permittivity and Born charges with their ground state (14 atoms, 40 k-points, further k-points of its own for the field's response): 1.8 min on 16 vCPUs (AMD EPYC).", "Together these used 67 vCPU-minutes."]}}